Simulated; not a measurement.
{"reaction": "MoCl4 + CH3 → MoCl3 + CH3Cl", "what": "Abstraction in the gas: CH3 takes Cl from Mo.", "about": "One reaction of two uncharged molecules in the gas. The first is a precursor for atomic layer or chemical vapour deposition, a fragment of one or the product of its earlier exchanges, and the other a co-reactant, etchant, by-product or radical that it may meet. Such reactions run where doses overlap, and are only analogues of those on a surface. The reaction was listed by rule, so the same pair may react faster in another way, and its molecules may never have been made. Each is taken as a monomer, though some, such as BH3 and many of Al's, dimerise. Formulas show which atoms are joined, and no multiple bonds.", "method": {"program": "PySCF 2.15.1, in Gaussian basis sets with density fitting. Elements beyond Kr have scalar-relativistic core potentials, and lighter ones no relativity.", "search": "The learned potential OrbMol-v2 searched each molecule's shapes, conformers and spins. It sought the path from random guesses with the bonds half made, and by drawing the free molecules together, and followed each saddle down on both sides. Isomers of one complex are taken to interconvert freely.", "structures": "The lowest few forms of each molecule and the lowest path's saddles were relaxed in ωB97X-D3(BJ), in def2-TZVP with def2-SVP on C and H. So were that path's intermediates, and the reactants' complex and the deepest one where the potential binds them by over 34 kJ/mol, in one whole spin. That functional also gave the harmonic vibrations (by finite differences), the dipoles, the Mayer bond orders and the Hirshfeld charges, whose free atoms are spherical, spin-restricted Hartree–Fock ones.", "energies": "Single points on those structures in def2-TZVPD, with no counterpoise correction. ωB97M-V is the main method, and each molecule has the spin that is lowest in it. Open shells are unrestricted, and so is a singlet saddle, pair's complex or molecule with a partly filled d shell, where ωB97X-D3(BJ) finds that lower. Those states were tested for stability only in that functional, from which the others start. The d⁰ molecules of Cr, Ru and Os were tested too, unless a doubt says otherwise, but are taken as open shells only where all four functionals prefer that by 8 kJ/mol or more, since exact exchange favours it. Other singlet molecules are restricted and untested. r²SCAN has no exact exchange, and usually puts barriers too low. Spin–orbit coupling is left out, but for the levels of free O, OH and halogen atoms, which are from separate first-order PBE0 runs in our DFT code.", "CCSD(T)": "On restricted Hartree–Fock orbitals with a frozen core, in def2-TZVPP, plus MP2's change on going to def2-QZVPP. It isn't extrapolated to a complete basis. Transition metals' outer s and p shells, and the d shells of Ga to Br and In to I, are correlated in these valence bases with no counterpoise correction, which overbinds their saddles and complexes (by up to 26 kJ/mol, or 39%, in a few tests in MP2).", "thermal_terms": "Ideal gases at 1 bar, of rigid rotors with unscaled harmonic vibrations, each in one conformer. The entropy of modes under about 100 cm⁻¹ is damped by Grimme's formula. All the methods share these terms.", "rates": "Transition-state theory from the free reactants over each saddle, with Eckart's tunnelling. That is in series with their meeting, as hard spheres 5 Å across, and with the products' parting, by detailed balance with such a meeting (or for a single product, with its falling apart at kT/h). They're forward rates, in the limit of high pressure, with any complex in a steady state. An error of 10 kJ/mol changes one eightfold at 300 °C. The shared entropies' error can be tenfold too, and isn't in the spread."}, "known_errors": ["Against measurements on small molecules, ωB97M-V missed three of our five marks. Its reaction enthalpies are off by 7 kJ/mol on average (8%) in 27 cases with no transition metal, which passed, and by 20 (24%) in 14 with one, which missed. Its 16 rates of abstraction are off threefold on average, which passed. Its 12 other rates are off twentyfold, and their changes between like cases by 106%, which missed. The worst are its only two of transition metals: Ti(NMe2)4 with NH3 is ten million times too slow, for no known reason, and Fe(CO)4 with H2, which changes spin, 20,000 times too fast. Its 20 activation energies are off by 7 kJ/mol (42%), which missed. In that order CCSD(T), which lacks that Ti case, is off by 6%, 16%, elevenfold, eightfold and 21%. Four more cases have no calculated rate. Nearly all the rates are of silanes and germanes, and none is of Mo, W, Ru, Rh or Ir, nor of an exchange between centres, a silylation, an addition to an oxo or a transfer of O.", "In 47 random cases with a rate, most of them small, a separate search from other random starts gave one over ten times higher in 1 (2%), by 300,000 times, and over ten times lower in 2.", "DFT refines only the potential's lowest saddle for a stage, unless that fails. "], "molecules": {"MoCl4": {"spin": "triplet", "other_spins_over_it_kJ_mol": {"singlet, as one determinant that mixes spins (⟨S²⟩ is 1.00 in ωB97M-V), so the pure spin's gap can be twice this": {"ωB97M-V": 33.9, "PW6B95-D3(BJ)": 32.3, "PBE0-D3(BJ)": 35.2, "r²SCAN-D4": 42.2}}, "reacting_bonds": ["Mo–Cl 2.22 Å, order 1.12"], "charges_e": ["Mo +0.61"], "dipole_D": 0.01, "symmetry_number": 12}, "CH3": {"spin": "doublet", "dipole_D": 0.0, "symmetry_number": 6}, "MoCl3": {"spin": "quartet", "charges_e": ["Mo +0.56"], "dipole_D": 0.0, "symmetry_number": 6}, "CH3Cl": {"spin": "singlet", "reacting_bonds": ["C–Cl 1.77 Å, order 0.97"], "charges_e": ["C -0.08"], "dipole_D": 1.95, "symmetry_number": 3}}, "reaction_enthalpy_at_298_K_kJ_mol": {"ωB97M-V": -34.2, "PW6B95-D3(BJ)": -15.7, "PBE0-D3(BJ)": -16.4, "r²SCAN-D4": 15.9, "CCSD(T)": -23.1, "range": "50.1 kJ/mol, 238% of their mean size", "signs": "differ"}, "of_which_zero_point_kJ_mol": 17.9, "reaction_entropy_at_298_K_J_mol_K": 11.6, "ωB97M-V_reaction_free_energy_at_1_bar_kJ_mol": {"100 °C": -38.6, "200 °C": -39.5, "300 °C": -40.2, "400 °C": -40.7}, "paths": [{"whole_spin": "quartet", "tries": 192, "path": "The lowest found. A lower one may exist.", "stages": [{"saddle_between": "the reactants' complex and the products' complex, by descents in DFT", "imaginary_mode_cm-1": "523i", "enthalpy_over_the_free_reactants_at_298_K_kJ_mol": {"ωB97M-V": 39.4, "PW6B95-D3(BJ)": 26.2, "PBE0-D3(BJ)": 23.6, "r²SCAN-D4": 22.3, "CCSD(T)": 40.4, "range": "18.1 kJ/mol, 60% of their mean size", "signs": "agree"}, "of_which_zero_point_kJ_mol": 10.4, "entropy_at_298_K_J_mol_K": -116.0, "parting": ["Mo–Cl 2.32 Å, order 0.85"], "forming": ["C–Cl 2.23 Å, order 0.38"], "other_bonds_between_the_two": ["Mo–C 4.55 Å, order 0.15"], "charge_on_the_first_reactants_atoms_e": -0.11, "spin_on_them": 2.42, "structure_Å": "Mo 0.00 0.00 0.00; Cl 2.11 -0.28 -0.68; Cl 0.09 0.35 2.29; Cl -1.25 -1.83 -0.33; Cl -0.93 1.83 -0.89; C 0.18 0.68 4.50; H 1.17 0.26 4.72; H -0.69 0.10 4.82; H 0.09 1.77 4.54"}], "lowest_complexes_found": [{"what": "the products' complex", "enthalpy_over_the_free_reactants_at_298_K_kJ_mol": {"ωB97M-V": -62.1, "PW6B95-D3(BJ)": -43.2, "PBE0-D3(BJ)": -43.7, "r²SCAN-D4": -11.3, "range": "50.8 kJ/mol, 127% of their mean size", "signs": "agree"}, "entropy_at_298_K_J_mol_K": -122.6, "parting": ["Mo–Cl 2.61 Å, order 0.39"], "forming": ["C–Cl 1.79 Å, order 0.90"], "charge_on_the_first_reactants_atoms_e": -0.16, "spin_on_them": 2.98}]}], "rates": {"°C": [100, 200, 300, 400], "log10_rate_constant_cm3_per_molecule_and_s": {"ωB97M-V": [-18.0, -16.8, -16.0, -15.5], "PW6B95-D3(BJ)": [-16.2, -15.4, -14.8, -14.4], "PBE0-D3(BJ)": [-15.8, -15.1, -14.6, -14.2], "r²SCAN-D4": [-15.6, -14.9, -14.5, -14.1], "CCSD(T)": [-18.2, -16.9, -16.1, -15.5], "range": [2.6, 2.0, 1.6, 1.4]}, "ωB97M-V_log10_chance_per_collision": [-8.8, -7.7, -6.9, -6.4], "ωB97M-V_limited_at_300_°C_by": "a saddle", "ωB97M-V_tunnelling_factor_at_the_highest_saddle": [1.2, 1.1, 1.1, 1.1]}, "run_times": ["search over shapes, conformers and spins, with the learned potential OrbMol-v2, 4 runs (4 to 5 atoms): 13 to 18 s each on 4 vCPUs (AMD EPYC).", "ωB97X-D3(BJ) relaxations and vibrations, and single points in four functionals, in PySCF, 2 runs (4 to 5 atoms): 840 to 1,090 s each on 16 vCPUs (AMD EPYC).", "ωB97X-D3(BJ) relaxations and vibrations, and single points in four functionals, in PySCF, 2 runs (4 to 5 atoms): 17 to 38 s each on 4 vCPUs (AMD EPYC).", "search for a reaction's path, with the learned potential OrbMol-v2, 2 runs (9 atoms): 122 to 282 s each on 16 vCPUs (AMD EPYC).", "ωB97X-D3(BJ) saddle search and vibrations, and single points in four functionals, in PySCF (9 atoms): 1,529 s on 8 vCPUs (AMD EPYC).", "ωB97X-D3(BJ) relaxation of a complex, its vibrations, and single points in four functionals, in PySCF (9 atoms): 1,446 s on 8 vCPUs (AMD EPYC).", "CCSD(T) in a triple-zeta basis, and MP2 in that and a quadruple-zeta one, in PySCF, 2 runs (5 to 9 atoms): 1,144 to 5,981 s each on 16 vCPUs (AMD EPYC, Intel Xeon).", "CCSD(T) in a triple-zeta basis, and MP2 in that and a quadruple-zeta one, in PySCF, 2 runs (4 to 5 atoms): 11 to 18 s each on 4 vCPUs (AMD EPYC).", "CCSD(T) in a triple-zeta basis, and MP2 in that and a quadruple-zeta one, in PySCF (4 atoms): 659 s on 8 vCPUs (AMD EPYC)."]}